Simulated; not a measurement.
{"series": "The cleavage of cubic perovskite BaZrO3", "what_changes": "the plane", "about": "These values are gathered from the members' own records, and the series may have further members that aren't given here. A pair of members is compared in the methods that have both. The methods disagree on it if two put it in opposite orders, each by more than any stated margin, and it's otherwise too close to tell if one is within that margin. Signs are counted likewise. A percentage is null where the mean size is within the margin. Agreement between methods doesn't show that they're right.", "quantities": [{"quantity": "the lowest relaxed work of separation, in J/m²", "methods_and_checks": ["The work of separation is the energy to part the crystal at a cut, per unit area, and so is the sum of the two new faces' energies. The rigid one moves the two sides apart with no atom relaxed, and the traction is its slope with the opening. r²SCAN relaxed a member in VASP 6.6.1 (a patched build), and any other functional is a single point on its structures, strained to its own lattice but for HSE06 and r²SCAN+rVV10. On the cases calculated so far, the main method missed its check against published measurements, most of them taken from abstracts or at second hand: Griffith's toughness was off by 31% (0.18 MPa√m) at the median of 37 measured planes of brittle crystals, and too low in 25, and the order was right in 92% of the pairs whose measurements differ by over 30%. The plane of lowest toughness was one that is seen to cleave most readily in 36 of 47 crystals."], "members": [{"member": "(1 0 0)", "note": "The cut's two faces differ, and charge or a field can pass between them through so thin a slab. The work may then depend on its thickness.", "r2SCAN": 2.33, "PBEsol": 2.18, "r2SCAN+rVV10": 2.7, "HSE06": 2.16}, {"member": "(1 1 0)", "r2SCAN": 2.7, "PBEsol": 2.48, "r2SCAN+rVV10": 3.09, "HSE06": 2.48}, {"member": "(1 1 1)", "note": "The narrow slab's relaxation reaches its held middle, whose bonds changed by up to 6.6% and whose forces reach 0.4 eV/Å. So a thicker slab may give a lower work. The cut's two faces differ, and charge or a field can pass between them through so thin a slab. The work may then depend on its thickness.", "r2SCAN": 3.15, "PBEsol": 2.95, "r2SCAN+rVV10": 3.58, "HSE06": 2.86}], "agreement": {"margin": 0.03, "all methods": {"on_each_member's_sign": {"agree": 3, "disagree": 0}, "on_each_pair's_order": {"agree": 3, "disagree": 0}}, "PBEsol against r2SCAN": {"on_each_member's_sign": {"agree": 3, "disagree": 0}, "on_each_pair's_order": {"agree": 3, "disagree": 0}, "mean_difference": -0.19, "mean_absolute_difference_as_percent_of_the_mean_size": 7.0, "mean_absolute_difference_in_changes_between_members_as_percent_of_their_mean_size": 8.5}, "r2SCAN+rVV10 against r2SCAN": {"on_each_member's_sign": {"agree": 3, "disagree": 0}, "on_each_pair's_order": {"agree": 3, "disagree": 0}, "mean_difference": 0.397, "mean_absolute_difference_as_percent_of_the_mean_size": 14.5, "mean_absolute_difference_in_changes_between_members_as_percent_of_their_mean_size": 7.3}, "HSE06 against r2SCAN": {"on_each_member's_sign": {"agree": 3, "disagree": 0}, "on_each_pair's_order": {"agree": 3, "disagree": 0}, "mean_difference": -0.227, "mean_absolute_difference_as_percent_of_the_mean_size": 8.3, "mean_absolute_difference_in_changes_between_members_as_percent_of_their_mean_size": 14.6}}}, {"quantity": "the rigid work of separation, in J/m²", "methods_and_checks": ["The work of separation is the energy to part the crystal at a cut, per unit area, and so is the sum of the two new faces' energies. The rigid one moves the two sides apart with no atom relaxed, and the traction is its slope with the opening. r²SCAN relaxed a member in VASP 6.6.1 (a patched build), and any other functional is a single point on its structures, strained to its own lattice but for HSE06 and r²SCAN+rVV10. On the cases calculated so far, the main method missed its check against published measurements, most of them taken from abstracts or at second hand: Griffith's toughness was off by 31% (0.18 MPa√m) at the median of 37 measured planes of brittle crystals, and too low in 25, and the order was right in 92% of the pairs whose measurements differ by over 30%. The plane of lowest toughness was one that is seen to cleave most readily in 36 of 47 crystals."], "members": [{"member": "(1 0 0)", "note": "The cut's two faces differ, and charge or a field can pass between them through so thin a slab. The work may then depend on its thickness.", "r2SCAN": 2.56, "PBEsol": 2.43, "r2SCAN+rVV10": 2.94}, {"member": "(1 1 0)", "r2SCAN": 4.62, "PBEsol": 4.36, "r2SCAN+rVV10": 5.02}, {"member": "(1 1 1)", "note": "The narrow slab's relaxation reaches its held middle, whose bonds changed by up to 6.6% and whose forces reach 0.4 eV/Å. So a thicker slab may give a lower work. The cut's two faces differ, and charge or a field can pass between them through so thin a slab. The work may then depend on its thickness.", "r2SCAN": 5.24, "PBEsol": 4.98, "r2SCAN+rVV10": 5.65}], "agreement": {"margin": 0.03, "all methods": {"on_each_member's_sign": {"agree": 3, "disagree": 0}, "on_each_pair's_order": {"agree": 3, "disagree": 0}}, "PBEsol against r2SCAN": {"on_each_member's_sign": {"agree": 3, "disagree": 0}, "on_each_pair's_order": {"agree": 3, "disagree": 0}, "mean_difference": -0.217, "mean_absolute_difference_as_percent_of_the_mean_size": 5.2, "mean_absolute_difference_in_changes_between_members_as_percent_of_their_mean_size": 4.9}, "r2SCAN+rVV10 against r2SCAN": {"on_each_member's_sign": {"agree": 3, "disagree": 0}, "on_each_pair's_order": {"agree": 3, "disagree": 0}, "mean_difference": 0.397, "mean_absolute_difference_as_percent_of_the_mean_size": 9.6, "mean_absolute_difference_in_changes_between_members_as_percent_of_their_mean_size": 1.1}}}, {"quantity": "the peak of the rigid traction, in GPa", "methods_and_checks": ["The work of separation is the energy to part the crystal at a cut, per unit area, and so is the sum of the two new faces' energies. The rigid one moves the two sides apart with no atom relaxed, and the traction is its slope with the opening. r²SCAN relaxed a member in VASP 6.6.1 (a patched build), and any other functional is a single point on its structures, strained to its own lattice but for HSE06 and r²SCAN+rVV10. On the cases calculated so far, the main method missed its check against published measurements, most of them taken from abstracts or at second hand: Griffith's toughness was off by 31% (0.18 MPa√m) at the median of 37 measured planes of brittle crystals, and too low in 25, and the order was right in 92% of the pairs whose measurements differ by over 30%. The plane of lowest toughness was one that is seen to cleave most readily in 36 of 47 crystals."], "members": [{"member": "(1 0 0)", "note": "The cut's two faces differ, and charge or a field can pass between them through so thin a slab. The work may then depend on its thickness.", "r2SCAN": 18.3, "PBEsol": 18.1, "r2SCAN+rVV10": 19.7}, {"member": "(1 1 0)", "r2SCAN": 28.7, "PBEsol": 27.9, "r2SCAN+rVV10": 30.0}, {"member": "(1 1 1)", "note": "The narrow slab's relaxation reaches its held middle, whose bonds changed by up to 6.6% and whose forces reach 0.4 eV/Å. So a thicker slab may give a lower work. The cut's two faces differ, and charge or a field can pass between them through so thin a slab. The work may then depend on its thickness.", "r2SCAN": 31.5, "PBEsol": 30.5, "r2SCAN+rVV10": 32.8}], "agreement": {"margin": 0.3, "all methods": {"on_each_member's_sign": {"agree": 3, "disagree": 0}, "on_each_pair's_order": {"agree": 3, "disagree": 0}}, "PBEsol against r2SCAN": {"on_each_member's_sign": {"agree": 3, "disagree": 0}, "on_each_pair's_order": {"agree": 3, "disagree": 0}, "mean_difference": -0.667, "mean_absolute_difference_as_percent_of_the_mean_size": 2.5, "mean_absolute_difference_in_changes_between_members_as_percent_of_their_mean_size": 6.1}, "r2SCAN+rVV10 against r2SCAN": {"on_each_member's_sign": {"agree": 3, "disagree": 0}, "on_each_pair's_order": {"agree": 3, "disagree": 0}, "mean_difference": 1.33, "mean_absolute_difference_as_percent_of_the_mean_size": 5.1, "mean_absolute_difference_in_changes_between_members_as_percent_of_their_mean_size": 0.8}}}, {"quantity": "Griffith's toughness at its least, in MPa√m", "methods_and_checks": ["The work of separation is the energy to part the crystal at a cut, per unit area, and so is the sum of the two new faces' energies. The rigid one moves the two sides apart with no atom relaxed, and the traction is its slope with the opening. r²SCAN relaxed a member in VASP 6.6.1 (a patched build), and any other functional is a single point on its structures, strained to its own lattice but for HSE06 and r²SCAN+rVV10. On the cases calculated so far, the main method missed its check against published measurements, most of them taken from abstracts or at second hand: Griffith's toughness was off by 31% (0.18 MPa√m) at the median of 37 measured planes of brittle crystals, and too low in 25, and the order was right in 92% of the pairs whose measurements differ by over 30%. The plane of lowest toughness was one that is seen to cleave most readily in 36 of 47 crystals."], "members": [{"member": "(1 0 0)", "note": "The cut's two faces differ, and charge or a field can pass between them through so thin a slab. The work may then depend on its thickness.", "r2SCAN": 0.79}, {"member": "(1 1 0)", "r2SCAN": 0.84}, {"member": "(1 1 1)", "note": "The narrow slab's relaxation reaches its held middle, whose bonds changed by up to 6.6% and whose forces reach 0.4 eV/Å. So a thicker slab may give a lower work. The cut's two faces differ, and charge or a field can pass between them through so thin a slab. The work may then depend on its thickness.", "r2SCAN": 0.91}]}]}